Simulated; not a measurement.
{"formula": "Fr3TeF8", "space_group": "I-42m", "property": "band gap", "method": {"name": "HSE06, without phonons or spin–orbit coupling", "program": "dft", "known_error": "We have no test on such magnets, and in our tests on 44 magnetic insulators of 3d metals HSE06 missed the measured gap by 0.7 eV on average."}, "notes": ["Whether the gap is direct is judged in the zone of the magnetic cell, which is twice as large as the crystal's primitive cell and folds its bands.", "HSE06 with spin–orbit coupling isn't set up here for magnets.", "Spin–orbit coupling, which is left out, may change this gap.", "The remaining notes are on the crystal's structure and ground state.", "Nearly all the compounds of Fr from which the hull is built are copies of like elements' compounds, so a missing competing phase is likelier than usual.", "r²SCAN can choose the wrong magnetic order, or give one to a crystal that really has none."], "caution": "The crystal's structure or ground state is in some doubt; see the notes after the results.", "structure": {"cell": {"a": 7.368, "c": 9.295}, "sites": [["Fr", "2a", 0, 0, 0], ["Fr", "4d", 0, 0.5, 0.25], ["Te", "2b", 0, 0, 0.5], ["F", "8i", 0.118, 0.118, 0.3165], ["F", "8i", 0.1903, 0.1903, 0.5643]], "relaxed_in": "r²SCAN", "starting_structure": "a guess, made by putting other elements into another crystal's structure, with its cell estimated from like compounds, by learned potentials and a fit to DFT's volumes"}, "values": {"band_gap_eV": 1.39, "gap_type": "indirect", "least_direct_gap_eV": 1.5, "band_gap_with_spin_orbit_eV": null, "sizes_of_the_largest_moments_within_atomic_spheres_μB": {"Te": 0.18}}, "ground_state": {"method": "r²SCAN", "program": "dft", "energy_above_hull_meV_per_atom": 14, "band_gap_eV": 0.5, "band_gap_with_spin_orbit_eV": 0.49, "magnetic_order": "antiferromagnetic"}, "notes_on_the_results": {"notes": ["The remaining notes are on the crystal's structure and ground state.", "By the formula's charges, its Te has a partly filled s shell, so in the real crystal those ions may split into two valences, and have no moments. In our tests the lowest forms of BaBiO₃, SrBiO₃ and BiO₂ had two Bi sites and no moments."]}, "run_times": {"this_property": ["HSE06 single point with band energies (24 atoms, 8 k-points, bands at 4 k-points, spin-polarised): 93 s on 32 vCPUs (Intel Xeon)."]}}